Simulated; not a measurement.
{"formula": "LaMn5P3", "space_group": "Cmcm", "property": "Bader charges", "method": {"name": "r²SCAN, with Bader's analysis of the density", "program": "our DFT code", "known_error": "In our tests on over 100 crystals, our DFT code's and VASP's mean charges of an element differed by 0.01 e in the median, and by about 0.3 e at most, in perchlorates, where our DFT code's match a calculation with all the electrons."}, "notes": ["Sites are numbered by element in the order of the structure's list, and are given only where an element's atoms differ by 0.05 e or more.", "A Bader charge is not an oxidation state: in a salt it's usually smaller, and in an alloy it also counts how the atoms share the space.", "Our own script averages the atoms' charges, and gives any maximum of the density on a bond between two like atoms of a non-metal or metalloid to those atoms.", "Electrons between the atoms, as in an electride, count as an atom's unless the density has a maximum there.", "The remaining notes are on the crystal's structure and ground state.", "A non-collinear magnetic order, of which none was calculated, may be lower.", "r²SCAN can give a metal moments that are too large, or that the real one lacks, and can choose the wrong order.", "r²SCAN's large moments on Mn made several metals' volumes over 5% too large in our tests."], "caution": "The crystal's structure or ground state is in some doubt; see the notes after the results.", "structure": {"cell": {"a": 3.806, "b": 12.519, "c": 11.743}, "sites": [["La", "4c", 0, 0.167, 0.25], ["Mn", "4a", 0, 0, 0], ["Mn", "8f", 0, 0.1942, 0.5584], ["Mn", "8f", 0, 0.4445, 0.1431], ["P", "4c", 0, 0.8741, 0.25], ["P", "8f", 0, 0.3804, 0.5522]], "relaxed_in": "r²SCAN", "starting_structure": "a guess, made by putting other elements into another crystal's structure, and relaxing or resizing it with learned potentials"}, "values": {"mean_charges_e": {"La": 1.55, "Mn": 0.53, "P": -1.4}, "charges_of_unlike_sites_e": {"Mn1": 0.52, "Mn2": 0.55, "Mn3": 0.52, "P1": -1.37, "P2": -1.42}, "mean_basin_volumes_Å3": {"La": 21.5, "Mn": 11.9, "P": 19.6}}, "ground_state": {"method": "r²SCAN", "program": "our DFT code", "energy_above_hull_meV_per_atom": 41, "magnetic_order": "antiferromagnetic", "kind_of_order_is_decided_in_this_method": false}, "notes_on_the_results": {"notes": ["The remaining notes are on the crystal's structure and ground state.", "The magnetic order is undecided, since the lowest states are too close to rank with confidence.", "In its magnetic order, a distortion shifts atoms by up to 0.09 Å, which is averaged out in the structure that is given."]}, "run_times": {"this_property": ["Our DFT code, r²SCAN single point with Bader charges (18 atoms, 324 k-points, spin-polarised): 1.9 min on 16 vCPUs (AMD EPYC)."]}}